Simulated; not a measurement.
{"reaction": "MoH2Cp2 + SiCl4 → MoHCp2Cl + SiHCl3", "what": "Exchange of ligands in the gas: H on Mo changes places with Cl on the Si of SiCl4.", "abbreviations": {"Cp": "cyclopentadienyl, C5H5"}, "about": "One reaction of two uncharged molecules in the gas. The first is a precursor for atomic layer or chemical vapour deposition, a fragment of one or the product of its earlier exchanges, and the other a co-reactant, etchant, by-product or radical that it may meet. Such reactions run where doses overlap, and are only analogues of those on a surface. The reaction was listed by rule, so the same pair may react faster in another way, and its molecules may never have been made. Each is taken as a monomer, though some, such as BH3 and many of Al's, dimerise. Formulas show which atoms are joined, and no multiple bonds.", "method": {"program": "PySCF 2.15.1, in Gaussian basis sets with density fitting. Elements beyond Kr have scalar-relativistic core potentials, and lighter ones no relativity.", "search": "The learned potential OrbMol-v2 searched each molecule's shapes, conformers and spins. It sought the path from random guesses with the bonds half made, and by drawing the free molecules together, and followed each saddle down on both sides. Isomers of one complex are taken to interconvert freely.", "structures": "The lowest few forms of each molecule and the lowest path's saddles were relaxed in ωB97X-D3(BJ), in def2-TZVP with def2-SVP on C and H. So were that path's intermediates, and the reactants' complex and the deepest one where the potential binds them by over 34 kJ/mol, in one whole spin. That functional also gave the harmonic vibrations (by finite differences), the dipoles, the Mayer bond orders and the Hirshfeld charges, whose free atoms are spherical, spin-restricted Hartree–Fock ones.", "energies": "Single points on those structures in def2-TZVPD, with no counterpoise correction. ωB97M-V is the main method, and each molecule has the spin that is lowest in it. Open shells are unrestricted, and so is a singlet saddle, pair's complex or molecule with a partly filled d shell, where ωB97X-D3(BJ) finds that lower. Those states were tested for stability only in that functional, from which the others start. The d⁰ molecules of Cr, Ru and Os were tested too, unless a doubt says otherwise, but are taken as open shells only where all four functionals prefer that by 8 kJ/mol or more, since exact exchange favours it. Other singlet molecules are restricted and untested. r²SCAN has no exact exchange, and usually puts barriers too low. Spin–orbit coupling is left out, but for the levels of free O, OH and halogen atoms, which are from separate first-order PBE0 runs in our DFT code.", "thermal_terms": "Ideal gases at 1 bar, of rigid rotors with unscaled harmonic vibrations, each in one conformer. The entropy of modes under about 100 cm⁻¹ is damped by Grimme's formula. All the methods share these terms.", "rates": "Transition-state theory from the free reactants over each saddle, with Eckart's tunnelling. That is in series with their meeting, as hard spheres 5 Å across, and with the products' parting, by detailed balance with such a meeting (or for a single product, with its falling apart at kT/h). They're forward rates, in the limit of high pressure, with any complex in a steady state. An error of 10 kJ/mol changes one eightfold at 300 °C. The shared entropies' error can be tenfold too, and isn't in the spread."}, "known_errors": ["Against measurements on small molecules, ωB97M-V missed three of our five marks. Its reaction enthalpies are off by 7 kJ/mol on average (8%) in 27 cases with no transition metal, which passed, and by 20 (24%) in 14 with one, which missed. Its 16 rates of abstraction are off threefold on average, which passed. Its 12 other rates are off twentyfold, and their changes between like cases by 106%, which missed. The worst are its only two of transition metals: Ti(NMe2)4 with NH3 is ten million times too slow, for no known reason, and Fe(CO)4 with H2, which changes spin, 20,000 times too fast. Its 20 activation energies are off by 7 kJ/mol (42%), which missed. In that order CCSD(T), which lacks that Ti case, is off by 6%, 16%, elevenfold, eightfold and 21%. Four more cases have no calculated rate. Nearly all the rates are of silanes and germanes, and none is of Mo, W, Ru, Rh or Ir, nor of an exchange between centres, a silylation, an addition to an oxo or a transfer of O.", "In 47 random cases with a rate, most of them small, a separate search from other random starts gave one over ten times higher in 1 (2%), by 300,000 times, and over ten times lower in 2.", "DFT refines only the potential's lowest saddle for a stage, unless that fails. "], "molecules": {"MoH2Cp2": {"spin": "singlet", "reacting_bonds": ["Mo–H 1.67 Å, order 0.84"], "charges_e": ["Mo +0.35"], "dipole_D": 1.38, "symmetry_number": 2}, "SiCl4": {"spin": "singlet", "reacting_bonds": ["Si–Cl 2.02 Å, order 1.25"], "charges_e": ["Si +0.34"], "dipole_D": 0.01, "symmetry_number": 12}, "MoHCp2Cl": {"spin": "singlet", "reacting_bonds": ["Mo–Cl 2.46 Å, order 0.81"], "charges_e": ["Mo +0.43"], "dipole_D": 5.06, "symmetry_number": 1}, "SiHCl3": {"spin": "singlet", "reacting_bonds": ["Si–H 1.47 Å, order 0.94"], "charges_e": ["Si +0.35"], "dipole_D": 0.83, "symmetry_number": 3}}, "reaction_enthalpy_at_298_K_kJ_mol": {"ωB97M-V": 27.6, "PW6B95-D3(BJ)": 21.0, "PBE0-D3(BJ)": 27.2, "r²SCAN-D4": 25.9, "range": "6.6 kJ/mol, 26% of their mean size", "signs": "agree"}, "of_which_zero_point_kJ_mol": 3.5, "reaction_entropy_at_298_K_J_mol_K": 17.0, "ωB97M-V_reaction_free_energy_at_1_bar_kJ_mol": {"100 °C": 21.4, "200 °C": 20.0, "300 °C": 18.7, "400 °C": 17.4}, "paths": [{"whole_spin": "singlet", "tries": 208, "path": "The lowest found. A lower one may exist.", "stages": [{"saddle_between": "the reactants' complex and the products' complex, by descents on the potential, whose saddle is like this one", "imaginary_mode_cm-1": "243i", "enthalpy_over_the_free_reactants_at_298_K_kJ_mol": {"ωB97M-V": 136.4, "PW6B95-D3(BJ)": 121.4, "PBE0-D3(BJ)": 128.1, "r²SCAN-D4": 133.7, "range": "15.0 kJ/mol, 12% of their mean size", "signs": "agree"}, "of_which_zero_point_kJ_mol": 3.5, "entropy_at_298_K_J_mol_K": -166.5, "parting": ["Mo–H 2.22 Å, order 0.20", "Si–Cl 2.35 Å, order 0.67"], "forming": ["Mo–Cl 3.05 Å, order 0.33", "Si–H 1.49 Å, order 0.74"], "charge_on_the_first_reactants_atoms_e": 0.54, "structure_Å": "Mo 0.00 0.00 0.00; C -0.39 -1.97 1.14; H -0.23 -2.01 2.22; C 0.61 -2.18 0.16; H 1.63 -2.50 0.35; C 0.00 -1.92 -1.11; H 0.47 -2.05 -2.08; C -1.37 -1.52 -0.89; H -2.11 -1.29 -1.65; C -1.60 -1.58 0.52; H -2.54 -1.36 1.03; C 1.80 1.12 -0.83; H 2.82 0.81 -0.65; C 1.06 2.06 -0.05; H 1.41 2.51 0.88; C -0.23 2.22 -0.60; H -1.01 2.88 -0.22; C -0.34 1.36 -1.74; H -1.20 1.28 -2.40; C 0.93 0.69 -1.89; H 1.20 0.03 -2.70; H -1.42 0.66 0.50; H -0.42 0.76 2.04; Cl 2.00 -0.04 2.30; Si 0.17 0.95 3.39; Cl 0.16 -0.60 4.75; Cl 1.32 2.60 3.82; Cl -1.70 1.80 4.02"}], "lowest_complexes_found": [{"what": "the products' complex", "enthalpy_over_the_free_reactants_at_298_K_kJ_mol": {"ωB97M-V": 4.3, "PW6B95-D3(BJ)": -4.0, "PBE0-D3(BJ)": 3.9, "r²SCAN-D4": 8.1, "range": "12.1 kJ/mol, of values near zero", "signs": "differ"}, "entropy_at_298_K_J_mol_K": -140.3, "parting": ["Mo–H 3.67 Å, order 0.00", "Si–Cl 3.82 Å, order 0.00"], "forming": ["Mo–Cl 2.46 Å, order 0.80", "Si–H 1.46 Å, order 0.94"], "charge_on_the_first_reactants_atoms_e": 0.32}]}], "rates": {"°C": [100, 200, 300, 400], "log10_rate_constant_cm3_per_molecule_and_s": {"ωB97M-V": [-34.3, -30.3, -27.6, -25.7], "PW6B95-D3(BJ)": [-32.3, -28.6, -26.3, -24.6], "PBE0-D3(BJ)": [-33.2, -29.4, -26.9, -25.1], "r²SCAN-D4": [-34.0, -30.0, -27.4, -25.5], "range": [2.0, 1.7, 1.3, 1.1]}, "ωB97M-V_log10_chance_per_collision": [-24.7, -20.7, -18.1, -16.2], "ωB97M-V_limited_at_300_°C_by": "a saddle", "ωB97M-V_tunnelling_factor_at_the_highest_saddle": [1.0, 1.0, 1.0, 1.0]}, "run_times": ["search over shapes, conformers and spins, with the learned potential OrbMol-v2, 4 runs (5 to 23 atoms): 10 to 338 s each on 4 vCPUs (AMD EPYC, Intel Xeon).", "ωB97X-D3(BJ) relaxations and vibrations, and single points in four functionals, in PySCF, 4 runs (5 to 23 atoms): 83 to 3,878 s each on 8 vCPUs (AMD EPYC, Intel Xeon).", "search for a reaction's path, with the learned potential OrbMol-v2, 2 runs (28 atoms): 778 to 2,987 s each on 16 vCPUs (AMD EPYC, Intel Xeon).", "ωB97X-D3(BJ) saddle search and vibrations, and single points in four functionals, in PySCF (28 atoms): 5,168 s on 32 vCPUs (AMD EPYC).", "ωB97X-D3(BJ) relaxation of a complex, its vibrations, and single points in four functionals, in PySCF (28 atoms): 5,543 s on 32 vCPUs (Intel Xeon)."]}